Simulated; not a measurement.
{"formula": "Lu2Ge2O7", "space_group": "Fd-3m", "property": "lattice thermal conductivity", "of": {"temperature_K": 300}, "method": {"name": "the phonons' Boltzmann equation with three-phonon, four-phonon and isotope scattering, and wave-like tunnelling between branches, on forces from r²SCAN", "program": "The DFT code, phono3py 4.13 and FourPhonon 1.3, with our own scripts for the force constants", "known_error": "In our test of r²SCAN near 300 K on 44 crystals that are bonded in three dimensions, it lay typically 13% above single crystals' measured values and 50% above polycrystals', and one in ten was off by a factor of 2."}, "notes": ["The crystal is taken as perfectly ordered, and any mixing of its elements on one kind of site, as in a solid solution, would usually lower the conductivity, and greatly if their masses differ widely.", "The conductivity is a mean over directions, for the perfect lattice as it is at 0 K, whether or not that survives to this temperature.", "The force constants were fitted to the forces in 32 randomly displaced supercells, with Born charges found by perturbation theory with r²SCAN.", "The strongest bonds set the cubic forces' share, which says little of a loosely held atom.", "The carriers' medians are weighted by the heat that each mode carries, and that of the free path needn't be the product of the other two. These medians follow whichever modes still carry the heat, so more scattering can raise them.", "Branches are counted from the lowest at each wavevector.", "The phonons' mesh has 343 wavevectors, and a listed mode's share of the heat is that of all its equivalent wavevectors together. The modes nearest Γ also stand for the longer waves that the mesh misses, so their shares, and those of the lowest frequencies, depend on the mesh.", "Tunnelling between branches is in the conductivity, and is left out of the shares of the heat and of the medians.", "Wavevectors q are in the reciprocal axes of the conventional cell.", "The remaining notes are on the crystal's structure and ground state.", "The gap in r²SCAN is typically 20 to 30% too narrow, by our tests."], "values": {"conductivity_W_per_m_K": 4.4, "isotopically_pure_conductivity_W_per_m_K": 4.4, "conductivity_in_100_nm_grains_W_per_m_K": 3.0, "frequency_below_which_heat_is_carried_in_100_nm_grains_cm-1": {"50%": 85, "90%": 321}, "percent_of_heat_by_the_lowest_three_branches_in_100_nm_grains": 29, "lattice_thermal_diffusivity_mm2_per_s": 1.5, "isochoric_heat_capacity_MJ_per_m3_K": 2.85, "heat_carriers": {"median_free_path_nm": 34, "median_speed_km_per_s": 3.5, "median_lifetime_ps": 9.6, "percent_of_heat_capacity_that_carries_half_the_heat": 0.34}, "frequency_below_which_heat_is_carried_cm-1": {"50%": 65, "90%": 242}, "percent_of_heat_by_frequency_cm-1": {"0 to 50": 25, "50 to 100": 46, "100 to 150": 5, "150 to 200": 8, "200 to 250": 7, "250 to 300": 2, "300 to 350": 2, "350 to 400": 1, "over 400": 5}, "percent_of_heat_by_branch": {"1": 14, "2": 20, "3": 2, "4": 5, "5": 2, "6": 23, "7 to 66": 33}, "modes_that_carry_the_most_heat": [{"branch": 6, "at": "q = (2/7, 0, 0)", "equivalent_wavevectors": 6, "frequency_cm-1": 65, "speed_km_per_s": 6.0, "lifetime_ps": 34, "percent_of_heat": 16.9}, {"branch": 2, "at": "q = (1/7, 1/7, 1/7)", "equivalent_wavevectors": 8, "frequency_cm-1": 33, "speed_km_per_s": 3.5, "lifetime_ps": 40, "percent_of_heat": 9.9}, {"branch": 1, "at": "q = (1/7, 1/7, 1/7)", "equivalent_wavevectors": 8, "frequency_cm-1": 33, "speed_km_per_s": 3.5, "lifetime_ps": 40, "percent_of_heat": 9.9}, {"branch": 6, "at": "q = (2/7, 2/7, 0)", "equivalent_wavevectors": 12, "frequency_cm-1": 85, "speed_km_per_s": 5.0, "lifetime_ps": 9.9, "percent_of_heat": 5.7}, {"branch": 2, "at": "q = (2/7, 2/7, 0)", "equivalent_wavevectors": 12, "frequency_cm-1": 51, "speed_km_per_s": 2.8, "lifetime_ps": 26, "percent_of_heat": 4.7}, {"branch": 4, "at": "q = (1/7, 1/7, 1/7)", "equivalent_wavevectors": 8, "frequency_cm-1": 55, "speed_km_per_s": 6.2, "lifetime_ps": 4.5, "percent_of_heat": 3.3}, {"branch": 2, "at": "q = (3/7, 1/7, 1/7)", "equivalent_wavevectors": 24, "frequency_cm-1": 56, "speed_km_per_s": 2.6, "lifetime_ps": 9.5, "percent_of_heat": 2.6}, {"branch": 7, "at": "q = (3/7, 1/7, 1/7)", "equivalent_wavevectors": 24, "frequency_cm-1": 97, "speed_km_per_s": 4.2, "lifetime_ps": 2.7, "percent_of_heat": 1.9}], "heat_capacity_weighted_anharmonic_linewidth_percent_of_frequency": 2.7, "cubic_forces_at_classical_thermal_displacements_percent_of_harmonic": 12, "four_phonon_percent_of_heat_carrying_phonons_scattering": 13, "tunnelling_percent_of_conductivity": 15}, "structure": {"origin_choice": 2, "cell": {"a": 9.815}, "sites": [["Lu", "16c", 0, 0, 0], ["Ge", "16d", 0.5, 0.5, 0.5], ["O", "8a", 0.125, 0.125, 0.125], ["O", "48f", 0.4218, 0.125, 0.125]], "relaxed_in": "r²SCAN", "starting_structure": "a guess, made by putting other elements into another crystal's structure, and relaxing or resizing it with learned potentials"}, "ground_state": {"method": "r²SCAN", "program": "dft", "energy_above_hull_meV_per_atom": 0, "magnetic_order": "none"}, "notes_on_the_results": {"notes": ["The conductivity would be 23% higher without four-phonon scattering, and unchanged in the relaxation-time approximation.", "Our own correction for the longest sound waves, which phono3py's mesh samples poorly, gives 17% of the conductivity.", "The grains' walls are taken to scatter every phonon. The conductivity in grains includes 0.64 W/(m K) of tunnelling, which was calculated again with the walls' scattering added to the modes' widths.", "Tunnelling isn't calculated again for the mean values without four-phonon scattering and with one isotope of each element, but is held at 0.64 W/(m K).", "By the fitted force constants, the lowest optical mode at Γ is 52 cm⁻¹, with 100% of its kinetic energy on Lu; and the lowest mode of the waves that double the cell, at L, is 53 cm⁻¹, moving the atoms mostly across the wavevector, with 100% of its kinetic energy on Lu. A mode can be low because its atoms are heavy, so these shares needn't show which atom is held most loosely.", "A separate calculation of its harmonic spectrum, by frozen waves, found no imaginary mode at its own wavevectors."]}, "run_times": {"this_property": ["Drawing of randomly displaced supercells: 1 s on 4 vCPUs (AMD EPYC).", "r²SCAN single point, 24 runs: from 11 s (110 atoms, 2 k-points) to 43 s (110 atoms, 2×2×2 k-mesh) on 16 vCPUs (AMD EPYC), summing to 7.5 min.", "r²SCAN single point, 12 runs: from 23 s to 40 s (both of those: 66 atoms, 4 k-points) on 4 vCPUs (AMD EPYC), summing to 6.4 min.", "r²SCAN DFPT permittivity and Born charges with their ground state (22 atoms, 4×4×4 k-mesh, further k-points of its own for the field's response): 17 s on 16 vCPUs (AMD EPYC).", "phono3py and FourPhonon, phonon Boltzmann transport with three-phonon scattering and randomly sampled four-phonon processes, after a fit of force constants to given forces (22 atoms, 343 three-phonon q-points): 67 s on 16 vCPUs (Intel Xeon).", "Together these used 2.8 vCPU-hours."]}}